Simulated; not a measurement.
{"material": "Fd-3m LaRh₂(111) on C2/c Ta₂O₅(100)", "family": "metals on semiconductors and insulators", "design": {"substrate": "Ta2O5", "film": "LaRh2", "fit": 1}, "method": "One abrupt interface between two stoichiometric slabs in vacuum, at 0 K, with the film strained to the substrate. Indices are on the axes of each space group's standard setting. Each crystal was relaxed beforehand in r²SCAN+rVV10 in VASP. The learned potential PET-MAD ranked its faces and endings, and with D3 chose the arrangement, and but for magnetic metals and some other magnets set the film's thinning and inner displacements and each slab's far face, which DFT holds as they are. r²SCAN+rVV10 in our DFT code (PAW, 480 eV, dipole correction) relaxed up to 6 Å on each side of the interface, and the same atoms of each slab alone, for up to three pairs of endings. The values are those of the pair with the highest work of separation less the cost of its two cuts, which is the potential's less what the bare slabs gain in DFT. Band edges are those of the unstrained bulk crystals in HSE06, plus any spin–orbit shift from r²SCAN in VASP, lined up by the atoms' potentials in each slab's middle, and followed to the interface along any field there.", "check_against_measurements": {"summary": "The barriers were compared with published measurements on 249 pairs, whatever face was measured and with a pair's two barriers related by its measured gap, and were 0.45 eV off for electrons and 0.53 for holes (root mean square), with the largest misses on wide gaps. Their differences between two substrates under one metal beat predicting none, though for electrons only narrowly without the gaps of over 5 eV, but those between two metals on one substrate didn't: they were 0.44 eV off against 0.38, though 70% of those measured at 0.2 eV or more had the right sign. The works were compared with those of 62 pairs, mostly from liquid drops on ceramics or glass and then raised by 28% (the median by which the solid metals' calculated surface energies exceed their liquids' measured surface tensions), and were 0.76 J/m² too high on average, most of all on nitrides, SiC and diamond, and their differences were worse than predicting none (1.04 against 0.54 J/m²). The dipole is unchecked. Where two metals' barriers were calculated to differ by 0.65 eV or more, the measured difference was typically a third of that, so a ranking of metals is the calculation's, and may not hold in real contacts. The 25 electron barriers that were calculated at 0.6 eV or less, with 1.5 eV or more for holes, were 0.5 eV too low on average. About a fifth of the library was added after this comparison: most of its magnets, ordered alloys and semimetals, every crystal of over 24 atoms, and those with Pr, Nd or a noble gas. Eleven electron barriers with those metals, seven of them Cr's, were then 0.77 eV off, or 0.43 without Cr on BN, which was 2.2 eV too low. Three more were stopped unfinished.", "properties": {"electron barrier": {"bar": "missed, with an error in a change of substrate of 0.63 eV, against a bar of 0.40 and 1.31 for predicting no change", "least_change_taken_as_resolved": "0.65 eV"}, "hole barrier": {"bar": "missed, with an error in a change of substrate of 0.80 eV, against a bar of 0.40 and 1.71 for predicting no change", "least_change_taken_as_resolved": "0.8 eV"}}, "failed": {"a barrier's change between two metals on one substrate": "an error of 0.44 eV, against a bar of 0.40 and 0.38 for predicting no change", "work of separation": "an error in a change of 1.04 J/m², against a bar of 0.45 and 0.54 for predicting no change"}}, "known_limit": "Against measurements of liquid metals on crystals with a gap, this method's works of separation did worse than predicting no change. They are those of ideal, clean faces, and can be many times the measured ones, above all on diamond, SiC and nitrides. Our DFT code often warns that a k-mesh, which is shifted off Γ, lacks the crystal's symmetry. For 107 bulk crystals with that warning, the HSE06 gaps were within 0.1 eV of VASP's. Its effect on the slabs is untested.", "warnings": ["This is the B form of Ta₂O₅, which is made under pressure, and not the form of usual films.", "Nothing tests how far the two crystals would react in time, or whether this interface could be grown. Other faces, endings or oxygen contents can give very different values."], "caution": "Some of these results are doubtful; see the notes after them.", "substrate": {"formula": "Ta2O5", "space_group": "C2/c", "lattice_lengths_A": [12.798, 4.838, 5.511], "face": "(100)", "cells_in_the_ending": 1, "outer_planes_before_relaxing": "O₂, Ta₂ at 0.8 Å, O₂ at 1.2 Å, O₂ at 2.5 Å", "on_the_relaxed_bare_face": "each element's outermost atom lies at a depth of 0.0 Å for O and 0.8 Å for Ta", "hse06_gap_eV": 4.69, "r2scan_rvv10_gap_without_spin_orbit_coupling_eV": 3.68, "spin_orbit_coupling_included": true, "bare_ionisation_energy_eV": 8.86, "bare_electron_affinity_eV": 4.17}, "film": {"formula": "LaRh2", "space_group": "Fd-3m", "lattice_lengths_A": [7.628, 7.628, 7.628], "face": "(111)", "cells_in_the_ending": 1, "outer_planes_before_relaxing": "Rh, La at 0.6 Å, Rh₃ at 2.2 Å", "on_the_relaxed_bare_face": "each element's outermost atom lies at a depth of 0.0 Å for Rh and 0.2 Å for La", "note": "The lattice lengths are the unstrained crystal's, and the bare levels the strained film's.", "bare_work_function_eV": 2.98}, "fit": "2 cells of LaRh₂(111) on 2 of Ta₂O₅(100), with [10-1] along [001], in 53.3 Å² and 120 atoms; the film is strained by +3.6% and +2.2% in the plane and −2.5% along its normal", "values": {"electron_barrier_eV": 0.34, "hole_barrier_eV": 4.35, "work_of_separation_J_per_m2": 1.59, "shortest_distance_across_A": 2.18, "interface_dipole_eV": -1.52}, "standard_errors": {"electron_barrier_eV": 0.2, "hole_barrier_eV": 0.2, "interface_dipole_eV": 0.2}, "definitions": {"electron_barrier_eV": "The substrate's conduction edge less the Fermi level.", "hole_barrier_eV": "The Fermi level less the substrate's valence edge.", "work_of_separation_J_per_m2": "The energy to part the interface into two relaxed slabs, with the film still strained.", "shortest_distance_across_A": "The shortest distance between an atom of the substrate and one of the film.", "interface_dipole_eV": "How far joining raises the film's levels against the substrate's, from where a common vacuum level puts them.", "standard_errors": "Rough allowances for tied endings, a field in a slab, charge in r²SCAN's bands or a semimetal's gap on the k-mesh. They aren't statistical, and leave out the method's own error."}, "search": ["the learned potential PET-MAD, with D3's dispersion, relaxed 32 placings of 2 pairs of endings, and has a work of separation of 1.73 J/m² for this one", "Ta₂O₅ ends, before relaxing and in one cell of its face, in O₂, Ta₂ at 0.8 Å, O₂ at 1.2 Å, O₂ at 2.5 Å", "LaRh₂ ends, before relaxing and in one cell of its face, in Rh, La at 0.6 Å, Rh₃ at 2.2 Å"], "other_endings": ["in the same DFT with LaRh₂ ending in La, Rh₃ at 1.7 Å, which ranks 0.43 J/m² behind: electron barrier 0.29 eV, hole barrier 4.40 eV, dipole −2.43 eV and work of separation 1.14 J/m², with a bare work function of 2.03 eV for LaRh₂ and La–O nearest across (its joined cell's furthest atom, of O, moved 0.83 Å; less sure, for charge in r²SCAN's own bands)"], "bonding": "shortest distance across 2.18 Å (Rh–O, the film's atom first); contacts within 1.17 times their covalent radii and 0.7 Å of both atoms' shortest: Rh–O 5.6 per nm² at 2.18–2.33 Å, Rh–Ta 3.8 per nm² at 2.43–2.77 Å, La–O 9.4 per nm² at 2.47–2.77 Å", "structure": {"cell_A": [[0.0, 5.511, 0.0], [-9.676, 0.0, 0.0], [0.0, 0.0, 44.8]], "symbols": "O O Ta Ta O O O O O O Ta Ta O O O O Ta Ta O O O O O O Ta Ta O O O O Ta Ta O O O O O O Ta Ta O O O O Ta Ta O O O O O O Ta Ta O O O O Ta Ta O O O O O O Ta Ta O O O O Ta Ta O O O O O O Ta Ta O O La Rh Rh Rh La Rh La Rh Rh Rh La Rh La Rh Rh Rh La Rh La Rh Rh Rh La Rh La Rh Rh Rh La Rh La Rh Rh Rh La Rh", "substrate_atoms": 84, "positions_from_the_learned_potential_A": [[-4.7, 5.14, 6.73], [-0.15, 2.39, 6.72], [-3.76, 3.65, 7.53], [-1.08, 0.89, 7.53], [-2.57, 2.12, 7.54], [-2.28, 4.88, 7.54], [-0.5, 0.99, 9.33], [-4.35, 3.74, 9.33], [-2.14, 2.86, 10.67], [-2.7, 0.11, 10.67], [-1.19, 1.34, 11.06], [-3.64, 4.09, 11.06], [-0.35, 5.05, 11.87], [-4.49, 2.29, 11.87], [-2.07, 1.22, 12.98], [-2.77, 3.98, 12.98], [-1.23, 4.94, 13.8], [-3.61, 2.19, 13.8], [-0.27, 3.41, 14.18], [-4.56, 0.66, 14.18], [-2.88, 2.55, 15.53], [-1.96, 5.3, 15.53], [-4.56, 4.44, 16.87], [-0.27, 1.68, 16.87], [-3.61, 2.91, 17.26], [-1.23, 0.15, 17.26], [-2.77, 1.12, 18.07], [-2.07, 3.88, 18.07], [-4.51, 2.78, 19.2], [-0.34, 0.02, 19.2], [-3.63, 1.0, 20.0], [-1.18, 3.75, 20.04], [-2.68, 5.0, 20.4], [-2.16, 2.24, 20.38], [-0.64, 4.07, 21.89], [-4.19, 1.37, 21.87], [-2.29, 0.31, 23.89], [-2.61, 3.1, 23.87], [-1.03, 4.37, 23.75], [-3.74, 1.57, 23.68], [-9.65, 2.66, 24.34], [-4.81, 5.47, 24.37], [-9.54, 5.14, 6.73], [-4.99, 2.39, 6.72], [-8.6, 3.65, 7.53], [-5.92, 0.89, 7.53], [-7.41, 2.12, 7.54], [-7.12, 4.88, 7.54], [-5.33, 0.99, 9.33], [-9.18, 3.74, 9.33], [-6.98, 2.86, 10.67], [-7.54, 0.11, 10.67], [-6.03, 1.34, 11.06], [-8.48, 4.09, 11.06], [-5.19, 5.05, 11.87], [-9.33, 2.29, 11.87], [-6.91, 1.22, 12.98], [-7.6, 3.98, 12.98], [-6.07, 4.94, 13.8], [-8.44, 2.19, 13.8], [-5.11, 3.41, 14.18], [-9.4, 0.66, 14.18], [-7.72, 2.55, 15.53], [-6.8, 5.3, 15.53], [-9.4, 4.44, 16.87], [-5.11, 1.68, 16.87], [-8.44, 2.91, 17.26], [-6.07, 0.15, 17.26], [-7.6, 1.12, 18.07], [-6.91, 3.88, 18.07], [-9.32, 2.81, 19.21], [-5.2, 0.06, 19.21], [-8.46, 0.96, 19.88], [-6.06, 3.72, 19.91], [-7.54, 4.97, 20.43], [-6.98, 2.22, 20.44], [-5.17, 4.16, 21.61], [-9.39, 1.39, 21.55], [-6.97, 0.55, 23.1], [-7.53, 3.32, 23.06], [-6.0, 4.38, 23.24], [-8.51, 1.67, 23.13], [-5.21, 2.86, 24.25], [-9.25, 0.11, 24.14], [-2.13, 1.15, 38.08], [-4.58, 5.29, 36.7], [-4.58, 2.49, 36.7], [-2.12, 3.89, 36.7], [-2.15, 1.13, 34.93], [-3.76, 3.89, 34.64], [-5.36, 1.13, 34.08], [-2.92, 2.51, 32.44], [-2.93, 5.27, 32.44], [-5.35, 3.89, 32.43], [-5.33, 1.13, 30.74], [-2.14, 1.11, 30.31], [-3.75, 3.87, 29.63], [-1.34, 5.16, 28.1], [-1.36, 2.43, 28.24], [-3.7, 1.08, 28.1], [-3.72, 4.09, 26.13], [-0.48, 3.58, 26.18], [-6.97, 3.91, 38.08], [-9.42, 2.54, 36.7], [-9.42, 5.24, 36.7], [-6.96, 1.13, 36.7], [-6.99, 3.89, 34.93], [-8.59, 1.13, 34.64], [-0.52, 3.89, 34.08], [-7.76, 5.27, 32.44], [-7.77, 2.51, 32.44], [-0.52, 1.13, 32.43], [-0.55, 3.94, 30.79], [-6.95, 3.95, 30.29], [-8.55, 1.22, 29.77], [-6.12, 2.62, 28.08], [-6.13, 5.32, 28.06], [-8.53, 3.92, 28.18], [-8.75, 0.78, 26.45], [-5.28, 1.35, 26.06]], "relaxed_positions_A": [[-4.7, 5.14, 6.73], [-0.15, 2.39, 6.72], [-3.76, 3.65, 7.53], [-1.08, 0.89, 7.53], [-2.57, 2.12, 7.54], [-2.28, 4.88, 7.54], [-0.5, 0.99, 9.33], [-4.35, 3.74, 9.33], [-2.14, 2.86, 10.67], [-2.7, 0.11, 10.67], [-1.19, 1.34, 11.06], [-3.64, 4.09, 11.06], [-0.35, 5.05, 11.87], [-4.49, 2.29, 11.87], [-2.07, 1.22, 12.98], [-2.77, 3.98, 12.98], [-1.23, 4.94, 13.8], [-3.61, 2.19, 13.8], [-0.27, 3.41, 14.18], [-4.56, 0.66, 14.18], [-2.88, 2.55, 15.53], [-1.96, 5.3, 15.53], [-4.56, 4.44, 16.87], [-0.27, 1.68, 16.87], [-3.61, 2.91, 17.26], [-1.23, 0.15, 17.26], [-2.77, 1.12, 18.07], [-2.07, 3.88, 18.07], [-4.51, 2.79, 19.18], [-0.34, 0.02, 19.18], [-3.64, 1.03, 20.05], [-1.15, 3.78, 20.11], [-2.66, 5.03, 20.41], [-2.17, 2.27, 20.38], [-0.58, 4.0, 21.89], [-4.24, 1.37, 21.86], [-2.24, 0.37, 23.84], [-2.61, 3.12, 23.83], [-1.03, 4.39, 23.84], [-3.73, 1.6, 23.7], [-9.6, 2.62, 24.41], [-4.75, 5.45, 24.36], [-9.54, 5.14, 6.73], [-4.99, 2.39, 6.72], [-8.6, 3.65, 7.53], [-5.92, 0.89, 7.53], [-7.41, 2.12, 7.54], [-7.12, 4.88, 7.54], [-5.33, 0.99, 9.33], [-9.18, 3.74, 9.33], [-6.98, 2.86, 10.67], [-7.54, 0.11, 10.67], [-6.03, 1.34, 11.06], [-8.48, 4.09, 11.06], [-5.19, 5.05, 11.87], [-9.33, 2.29, 11.87], [-6.91, 1.22, 12.98], [-7.6, 3.98, 12.98], [-6.07, 4.94, 13.8], [-8.44, 2.19, 13.8], [-5.11, 3.41, 14.18], [-9.4, 0.66, 14.18], [-7.72, 2.55, 15.53], [-6.8, 5.3, 15.53], [-9.4, 4.44, 16.87], [-5.11, 1.68, 16.87], [-8.44, 2.91, 17.26], [-6.07, 0.15, 17.26], [-7.6, 1.12, 18.07], [-6.91, 3.88, 18.07], [-9.31, 2.82, 19.18], [-5.19, 0.07, 19.19], [-8.48, 0.99, 19.9], [-6.04, 3.75, 19.93], [-7.54, 4.99, 20.41], [-6.98, 2.24, 20.43], [-5.18, 4.17, 21.61], [-9.38, 1.39, 21.55], [-6.92, 0.61, 23.13], [-7.52, 3.36, 23.08], [-5.99, 4.42, 23.25], [-8.49, 1.7, 23.15], [-5.2, 2.89, 24.23], [-9.2, 0.11, 24.1], [-2.11, 1.2, 38.03], [-4.56, 5.33, 36.66], [-4.56, 2.53, 36.66], [-2.1, 3.93, 36.66], [-2.13, 1.17, 34.89], [-3.74, 3.93, 34.6], [-5.34, 1.18, 34.04], [-2.9, 2.55, 32.4], [-2.91, 5.31, 32.4], [-5.33, 3.93, 32.39], [-5.33, 1.19, 30.73], [-2.15, 1.16, 30.29], [-3.76, 3.94, 29.67], [-1.38, 5.25, 28.14], [-1.38, 2.48, 28.23], [-3.73, 1.16, 28.15], [-3.75, 4.09, 26.16], [-0.61, 3.75, 26.15], [-6.95, 3.95, 38.03], [-9.4, 2.58, 36.66], [-9.4, 5.28, 36.66], [-6.94, 1.17, 36.66], [-6.97, 3.93, 34.89], [-8.57, 1.17, 34.6], [-0.5, 3.93, 34.04], [-7.74, 5.31, 32.4], [-7.75, 2.55, 32.4], [-0.5, 1.17, 32.39], [-0.51, 3.96, 30.78], [-6.93, 3.98, 30.23], [-8.52, 1.22, 29.74], [-6.09, 2.66, 28.02], [-6.12, 5.34, 28.01], [-8.54, 3.9, 28.19], [-8.97, 0.88, 26.44], [-5.25, 1.38, 26.01]], "largest_force_eV_per_A": 0.06}, "notes_on_the_results": {"warnings": ["The Fermi level has reached r²SCAN's own conduction band, whose carriers hold it back, so the barriers are less sure. The edges are read just behind the relaxed atoms."]}, "run_times": ["structure search with the learned potential PET-MAD and D3 (120 atoms): 224 s on 16 vCPUs (AMD EPYC).", "r²SCAN+rVV10 potentials and edges of a bulk crystal in our DFT code (14 atoms): 9 s on 16 vCPUs (Intel Xeon).", "HSE06 band edges of a bulk crystal in our DFT code (14 atoms): 10 s on 16 vCPUs (AMD EPYC).", "r²SCAN+rVV10 relaxation of a slab in our DFT code, 3 runs (84 to 120 atoms): 108 to 716 s each on 16 vCPUs (AMD EPYC, Intel Xeon).", "r²SCAN+rVV10 single point of a slab in our DFT code, 3 runs (84 to 120 atoms): 65 to 445 s each on 16 vCPUs (AMD EPYC, Intel Xeon).", "r²SCAN+rVV10 relaxation of a slab in our DFT code, 2 runs (36 atoms): 277 to 375 s each on 16 vCPUs (AMD EPYC, Intel Xeon).", "r²SCAN+rVV10 single point of a slab in our DFT code, 2 runs (36 atoms): 242 to 308 s each on 16 vCPUs (Intel Xeon)."]}